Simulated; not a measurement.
{"formula": "Sc2Pd8As", "space_group": "P4/mmm", "property": "plasma frequency and Fermi velocity", "method": {"name": "r²SCAN", "program": "The DFT code and BoltzTraP2 26.3.1", "known_error": "In our tests on 28 metals, its plasma frequencies missed the measured ones by 13% in the median and were mostly too high, most of all in the magnets Fe and FeSn, at 1.7 and 2.6 times the measured."}, "notes": ["BoltzTraP2 interpolated the bands from 767 irreducible k-points. The sums over the Fermi surface are at 300 K, without spin–orbit coupling. The plasma frequency is Drude's, unscreened. All electrons are taken to have one mean free path λ, which isn't calculated. Correlations that make electrons heavier are left out."], "values": {"plasma_frequency_eV": 3.22, "rms_fermi_velocity_1e5_m_per_s": 5.39, "resistivity_times_mean_free_path_1e-16_ohm_m2": 29.3, "lowest_plasma_frequency_eV": 2.23, "highest_plasma_frequency_eV": 3.62, "resistivity_times_mean_free_path_along_best_axis_1e-16_ohm_m2": 24.8, "resistivity_times_mean_free_path_along_worst_axis_1e-16_ohm_m2": 45.7}, "structure": {"cell": {"a": 3.999, "c": 10.913}, "sites": [["Sc", "2g", 0, 0, 0.3229], ["Pd", "2e", 0, 0.5, 0.5], ["Pd", "2h", 0.5, 0.5, 0.3201], ["Pd", "4i", 0, 0.5, 0.1376], ["As", "1c", 0.5, 0.5, 0]], "relaxed_in": "r²SCAN", "starting_structure": "a guess, made by putting other elements into another crystal's structure, and relaxing or resizing it with learned potentials"}, "ground_state": {"method": "r²SCAN", "program": "dft", "energy_above_hull_meV_per_atom": 0, "magnetic_order": "none"}, "notes_on_the_results": {"notes": ["The plasma frequency is 3.62 eV in the ab plane and 2.23 along c, with a root mean square of 3.22. On their own k-mesh, these sums have 0.22 states per eV and atom at the Fermi level.", "The resistivity times λ is 24.8 × 10⁻¹⁶ Ω m² in the ab plane and 45.7 along c, with a harmonic mean of 29.3."]}, "run_times": {"this_property": ["r²SCAN single point with band energies (11 atoms, 256 k-points, bands at 50 k-points): 20 s on 4 vCPUs (AMD EPYC).", "r²SCAN single point with band energies, 6 runs (11 atoms, 256 k-points): from 10 s (bands at 126 k-points) to 21 s (bands at 320 k-points) on 16 vCPUs (AMD EPYC), summing to 99 s.", "BoltzTraP2, band interpolation and Boltzmann transport, 4 runs (11 atoms, 4 bands): from 5 s (288 irreducible k-points) to 8 s (767 irreducible k-points) on 4 vCPUs (AMD EPYC), summing to 26 s.", "Together these used 29 vCPU-minutes."]}}